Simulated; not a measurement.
{"series": "Adsorption of the compounds MI4 on β-Si₃N₄(0001) with 6.0 NH₂ and 6.0 NH per nm²", "what_changes": "the central atom M", "about": "These values are gathered from the members' own records, and the series may have further members that aren't given here. A pair of members is compared in the methods that have both. The methods disagree on it if two put it in opposite orders, each by more than any stated margin, and it's otherwise too close to tell if one is within that margin. Signs are counted likewise. A percentage is null where the mean size is within the margin. Agreement between methods doesn't show that they're right.", "quantities": [{"quantity": "adsorption energy, in eV", "methods_and_checks": ["Plane-wave PAW DFT, with one adsorbate in a periodic slab's cell. A learned potential proposed the poses, r²SCAN+rVV10 relaxed the best, and the other functionals took its lowest structure, which they relaxed again on metals and left as it was elsewhere, so another form may be lower in them. Each value is for the lowest structure found in which the adsorbate stays whole, counted from the clean slab and the free adsorbate, and is negative for binding. A member that reacted in every start, or in effect in its lowest structure, is missing. Reactions weren't searched for and no barrier was calculated, so a member with no remark on a lower product may be only metastable too. Members can also differ in their cell, as each one's coverage shows, and unlike surfaces in their slab's thickness and in how fully they're ended."], "members": [{"member": "SiI4", "note": "0.7 per nm²; hydrogen-bonded; its class is unchecked against measurements", "r²SCAN+rVV10": -0.54, "rev-vdW-DF2": -0.47, "RPBE-D3": -0.58, "HSE06-D3": -0.76, "ωB97M-V": -0.59}, {"member": "TiI4", "note": "0.7 per nm²; Ti bonded to the surface's N at 1.92 Å, hydrogen-bonded, with 1 N–H bond of the slab opened; its class is unchecked against measurements", "r²SCAN+rVV10": -0.86, "rev-vdW-DF2": -0.61, "RPBE-D3": -0.77, "HSE06-D3": -1.4, "ωB97M-V": -1.11}, {"member": "HfI4", "note": "0.7 per nm²; Hf bonded to the surface's N at 2.20 Å, hydrogen-bonded; its class is unchecked against measurements", "r²SCAN+rVV10": -1.19, "rev-vdW-DF2": -0.98, "RPBE-D3": -1.12, "HSE06-D3": -1.69, "ωB97M-V": -1.36}], "agreement": {"margin": 0.05, "all methods": {"on_each_member's_sign": {"agree": 3, "disagree": 0}, "on_each_pair's_order": {"agree": 3, "disagree": 0}}, "rev-vdW-DF2 against r²SCAN+rVV10": {"on_each_member's_sign": {"agree": 3, "disagree": 0}, "on_each_pair's_order": {"agree": 3, "disagree": 0}, "mean_difference": 0.177, "mean_absolute_difference_as_percent_of_the_mean_size": 20.5, "mean_absolute_difference_in_changes_between_members_as_percent_of_their_mean_size": 27.7}, "RPBE-D3 against r²SCAN+rVV10": {"on_each_member's_sign": {"agree": 3, "disagree": 0}, "on_each_pair's_order": {"agree": 3, "disagree": 0}, "mean_difference": 0.04, "mean_absolute_difference_as_percent_of_the_mean_size": 7.7, "mean_absolute_difference_in_changes_between_members_as_percent_of_their_mean_size": 20.0}, "HSE06-D3 against r²SCAN+rVV10": {"on_each_member's_sign": {"agree": 3, "disagree": 0}, "on_each_pair's_order": {"agree": 3, "disagree": 0}, "mean_difference": -0.42, "mean_absolute_difference_as_percent_of_the_mean_size": 48.6, "mean_absolute_difference_in_changes_between_members_as_percent_of_their_mean_size": 49.2}, "ωB97M-V against r²SCAN+rVV10": {"on_each_member's_sign": {"agree": 3, "disagree": 0}, "on_each_pair's_order": {"agree": 3, "disagree": 0}, "mean_difference": -0.157, "mean_absolute_difference_as_percent_of_the_mean_size": 18.1, "mean_absolute_difference_in_changes_between_members_as_percent_of_their_mean_size": 30.8}}}]}